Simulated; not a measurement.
{"series": "Thermal ALD from MoH2Cp2 and N2H4", "what_changes": "the film or its face", "about": "These values are gathered from the members' own records, and the series may have further members that aren't given here. A pair of members is compared in the methods that have both. The methods disagree on it if two put it in opposite orders, each by more than any stated margin, and it's otherwise too close to tell if one is within that margin. Signs are counted likewise. A percentage is null where the mean size is within the margin. Agreement between methods doesn't show that they're right.", "quantities": [{"quantity": "the lowest temperature at which one dose of the precursor by itself leaves a C atom a nm² in broken ligands, in K", "methods_and_checks": ["Our own mean-field simulations of thermal ALD on one face of the film, every 25 °C from 50 to 650 °C, with rate constants from plane-wave DFT: rev-vdW-DF2's structures and vibrations, and each functional's single points. Doses are 10 Pa of the precursor for 2 s and 100 Pa of each co-reactant for 10 s. optB88-vdW is close kin to rev-vdW-DF2, and RPBE has no dispersion, which can give a molecule a false barrier to landing. The model has only the film's own surface and buries free carbon only where a quantity says so, so it can miss the decomposition that ends a real window. It assumes that by-products never return, so that an uphill cycle can run, that a dose of Si or B limits itself, and that just one layer of a compound film can react in a cycle, and mixes freely. It also assumes that H and a co-reactant's own species don't crowd the precursor's, though in DFT's layers they do. Many windows rest on that, so a note gives rev-vdW-DF2's value with shared crowding where it differs. Each cycle has its own list of steps, whose choice can change a carbon-bearing precursor's growth hundreds of times, and decide whether there is any. A full layer can jam, since a step's products need their whole size in it, which can give a false lack of growth. Growth can be very sensitive to those sizes: making one residue 7% smaller cut one cycle's a hundredfold, and giving fragments that differ only in H their own sizes, in place of one, moved some onsets by over 200 K, in several functionals alike. Growth counts as the film's where it's near its composition, the precursor doesn't go on depositing with its residues, and no one foreign solid stays favoured, with over one atom a nm² of its foreign elements on the face, through all the doses (in unlimited growth, the precursor's) of the last cycle, or of most of the last ones where they swing. One usually is after some dose, so a real film may be impure. Growth doesn't count as self-limited where a longer dose of the precursor, or of a co-reactant with Al or Zn, was found to raise the deposit steeply, to several layers. All four functionals put every checked deposition from a halide, a carbonyl or RuO4 too far uphill, by about half of its enthalpy's mean size, so a lack of growth, or etching, may be false even where they agree. This model missed our pass mark against published processes (70% of each outcome right, and temperatures within 50 K, better than guessing their median and 75% in order). So did an earlier version, whose cases guided its changes. It ran at its own doses, on flat faces, and is fitted to no case, but wasn't built blind to any. Growth counted, self-limited or not, at any temperature that the paper tried, unless one foreign solid stayed favoured. The figures are rev-vdW-DF2's. Its new cases are too few for a pass. Of 6 processes that grew the metal, it grew it in 3, but all of those are just old cases with one more dose. In 6 that grew an oxide or a nitride, it grew no metal, but nothing else either. For 7 precursors, its temperatures of decomposition were a mean 219 K from the published ones (42% of the absolute temperature; +162 K with its sign), or 120 K (23%; +40 K) if their carbon can become graphite, against 85 K for guessing their median. Many of the published ones are only upper bounds, and one is disputed. On the old cases, which are no test of the changes, it grew the metal in 19 of the 24 that did (RPBE in 4, and rev-vdW-DF2 in 2 if every adsorbate crowds every other), and wrongly in 3 of the 11 that didn't. It was off by 78 K (16%; +58 K) in 18 lowest reported temperatures of growth, against 47 K for guessing, and by 267 K (50%; +255 K) in 8 of decomposition, or 126 K (24%; +37 K) with graphite, against 86 K. Temperatures outside 50 to 650 °C count as those ends, and without graphite 9 of the 15 precursors didn't decompose below 650 °C. Most of the processes that grew the metal burn the ligands of Ru, Rh or Ir, and none confirms the model's growth from a chloride, or of a silicide or an aluminide. The model also missed our pass mark on published processes for Co, Cu, Ni, Pt, W and four nitrides, with no silicide or aluminide among them. They were listed beforehand, but the model was then changed after runs on closely related cycles, and a few weren't calculated. In rev-vdW-DF2 it grew the metal in 13 of 15 that did (7 if every adsorbate crowds every other, and 4 in RPBE), though two of those were only a Cu precursor's own decomposition. The count stayed at 13 until more of nitrogen's steps were added, which made it 14, but that came after these results had been seen, so the gain is no test. It grew the metal in just 2 of 12 more that had been set aside as poorer tests. It grew a conducting nitride in 2 of 10 that did, and only from 450 °C. Of 28 that gave an oxide, another nitride or nothing, it wrongly grew the conductor in 11 (4 with that crowding), and nothing in 14. With O₂ or O₃ as the only co-reactant, all 12 processes of Co, Cu, Ni and W really gave oxides, but it gave the metal in 7. It was off by a mean 122 K (23% of the absolute temperature; +89 K with its sign) in 11 lowest reported temperatures of growth, most of all on the nitrides, against 79 K for guessing their median. In 11 temperatures of decomposition, many only bounds and none on Cu or Ni, it was off by 264 K (51%; +264 K), or 135 K (26%; +84 K) with graphite, against 66 K. Those figures count as 650 °C the 2 that didn't grow below that, and the 7 that didn't decompose (1 with graphite)."], "members": [{"member": "Mo(110)", "note": "Perhaps lower in rev-vdW-DF2, r²SCAN+rVV10, optB88-vdW and RPBE. As the precursor lands, a ligand already lets go of much of its hold on the metal, so its binding includes that, and its first barriers aren't those of the whole molecule. Whether a search finds such a form is partly chance, and can make similar precursors' binding differ by over 2 eV. The precursor's carbon has no sink in the model's main runs, so any that stays shuts the face, and limits the growth by assumption. A lack of deposition by the precursor alone, or a window's upper end, is therefore no sign that it's stable. In the other limit, if its carbon can also become graphite with no barrier, which may be too easy, the precursor alone first goes on depositing at 75 °C in rev-vdW-DF2. Only bare C atoms and chains become graphite, so any other fragments can jam the face, and delay that by over 100 K.", "rev-vdW-DF2": 323.0, "r²SCAN+rVV10": 323.0, "optB88-vdW": 323.0, "RPBE": 323.0}, {"member": "Mo(111)", "note": "Perhaps lower in rev-vdW-DF2, r²SCAN+rVV10, optB88-vdW and RPBE. With shared crowding, 373 K. As the precursor lands, a ligand already lets go of much of its hold on the metal, so its binding includes that, and its first barriers aren't those of the whole molecule. Whether a search finds such a form is partly chance, and can make similar precursors' binding differ by over 2 eV. The precursor's carbon has no sink in the model's main runs, so any that stays shuts the face, and limits the growth by assumption. A lack of deposition by the precursor alone, or a window's upper end, is therefore no sign that it's stable. In the other limit, if its carbon can also become graphite with no barrier, which may be too easy, the precursor alone first goes on depositing at 125 °C in rev-vdW-DF2. Only bare C atoms and chains become graphite, so any other fragments can jam the face, and delay that by over 100 K.", "rev-vdW-DF2": 323.0, "r²SCAN+rVV10": 323.0, "optB88-vdW": 323.0, "RPBE": 323.0}, {"member": "Mo(321)", "note": "Perhaps lower in rev-vdW-DF2, r²SCAN+rVV10, optB88-vdW and RPBE. In the model all sites are alike, and each fragment and top has the best place that was found, so on this face every site can act as the step's edge, and the terraces have no paths of their own. As the precursor lands, a ligand already lets go of much of its hold on the metal, so its binding includes that, and its first barriers aren't those of the whole molecule. Whether a search finds such a form is partly chance, and can make similar precursors' binding differ by over 2 eV. The precursor's carbon has no sink in the model's main runs, so any that stays shuts the face, and limits the growth by assumption. A lack of deposition by the precursor alone, or a window's upper end, is therefore no sign that it's stable. In the other limit, if its carbon can also become graphite with no barrier, which may be too easy, the precursor alone first goes on depositing at 150 °C in rev-vdW-DF2. Only bare C atoms and chains become graphite, so any other fragments can jam the face, and delay that by over 100 K. Near or below the simulated amounts of C*, DFT's layers rebuild the face or react, so their saturation is unsure, and a real face may go on reacting.", "rev-vdW-DF2": 323.0, "r²SCAN+rVV10": 323.0, "optB88-vdW": 323.0, "RPBE": 323.0}, {"member": "β-Mo₂N(001)", "note": "Perhaps lower in rev-vdW-DF2, r²SCAN+rVV10, optB88-vdW and RPBE. On a nitride the model has only some of the states through which a real cycle may run, and the metal has to lose its halogens and organic ligands before it joins the film. That can decide the outcome, so a lack of growth may be false. As the precursor lands, a ligand already lets go of much of its hold on the metal, so its binding includes that, and its first barriers aren't those of the whole molecule. Whether a search finds such a form is partly chance, and can make similar precursors' binding differ by over 2 eV. The precursor's carbon has no sink in the model's main runs, so any that stays shuts the face, and limits the growth by assumption. A lack of deposition by the precursor alone, or a window's upper end, is therefore no sign that it's stable. In the other limit, if its carbon can also become graphite with no barrier, which may be too easy, the precursor alone first goes on depositing at 300 °C in rev-vdW-DF2. Only bare C atoms and chains become graphite, so any other fragments can jam the face, and delay that by over 100 K. Near or below the simulated amounts of C*, DFT's layers rebuild the face or react, so their saturation is unsure, and a real face may go on reacting.", "rev-vdW-DF2": 323.0, "r²SCAN+rVV10": 323.0, "optB88-vdW": 323.0, "RPBE": 323.0}], "agreement": {"margin": 25.0, "all methods but RPBE": {"on_each_member's_sign": {"agree": 4, "disagree": 0}, "on_each_pair's_order": {"agree": 0, "disagree": 0, "too_close_to_tell": 6}}, "all methods": {"on_each_member's_sign": {"agree": 4, "disagree": 0}, "on_each_pair's_order": {"agree": 0, "disagree": 0, "too_close_to_tell": 6}}, "r²SCAN+rVV10 against rev-vdW-DF2": {"on_each_member's_sign": {"agree": 4, "disagree": 0}, "on_each_pair's_order": {"agree": 0, "disagree": 0, "too_close_to_tell": 6}, "mean_difference": 0.0, "mean_absolute_difference_as_percent_of_the_mean_size": 0.0, "mean_absolute_difference_in_changes_between_members_as_percent_of_their_mean_size": null}, "optB88-vdW against rev-vdW-DF2": {"on_each_member's_sign": {"agree": 4, "disagree": 0}, "on_each_pair's_order": {"agree": 0, "disagree": 0, "too_close_to_tell": 6}, "mean_difference": 0.0, "mean_absolute_difference_as_percent_of_the_mean_size": 0.0, "mean_absolute_difference_in_changes_between_members_as_percent_of_their_mean_size": null}, "RPBE against rev-vdW-DF2": {"on_each_member's_sign": {"agree": 4, "disagree": 0}, "on_each_pair's_order": {"agree": 0, "disagree": 0, "too_close_to_tell": 6}, "mean_difference": 0.0, "mean_absolute_difference_as_percent_of_the_mean_size": 0.0, "mean_absolute_difference_in_changes_between_members_as_percent_of_their_mean_size": null}}}, {"quantity": "the lowest temperature at which the precursor by itself goes on depositing if its carbon can also become graphite with no barrier, in K", "methods_and_checks": ["Our own mean-field simulations of thermal ALD on one face of the film, every 25 °C from 50 to 650 °C, with rate constants from plane-wave DFT: rev-vdW-DF2's structures and vibrations, and each functional's single points. Doses are 10 Pa of the precursor for 2 s and 100 Pa of each co-reactant for 10 s. optB88-vdW is close kin to rev-vdW-DF2, and RPBE has no dispersion, which can give a molecule a false barrier to landing. The model has only the film's own surface and buries free carbon only where a quantity says so, so it can miss the decomposition that ends a real window. It assumes that by-products never return, so that an uphill cycle can run, that a dose of Si or B limits itself, and that just one layer of a compound film can react in a cycle, and mixes freely. It also assumes that H and a co-reactant's own species don't crowd the precursor's, though in DFT's layers they do. Many windows rest on that, so a note gives rev-vdW-DF2's value with shared crowding where it differs. Each cycle has its own list of steps, whose choice can change a carbon-bearing precursor's growth hundreds of times, and decide whether there is any. A full layer can jam, since a step's products need their whole size in it, which can give a false lack of growth. Growth can be very sensitive to those sizes: making one residue 7% smaller cut one cycle's a hundredfold, and giving fragments that differ only in H their own sizes, in place of one, moved some onsets by over 200 K, in several functionals alike. Growth counts as the film's where it's near its composition, the precursor doesn't go on depositing with its residues, and no one foreign solid stays favoured, with over one atom a nm² of its foreign elements on the face, through all the doses (in unlimited growth, the precursor's) of the last cycle, or of most of the last ones where they swing. One usually is after some dose, so a real film may be impure. Growth doesn't count as self-limited where a longer dose of the precursor, or of a co-reactant with Al or Zn, was found to raise the deposit steeply, to several layers. All four functionals put every checked deposition from a halide, a carbonyl or RuO4 too far uphill, by about half of its enthalpy's mean size, so a lack of growth, or etching, may be false even where they agree. This model missed our pass mark against published processes (70% of each outcome right, and temperatures within 50 K, better than guessing their median and 75% in order). So did an earlier version, whose cases guided its changes. It ran at its own doses, on flat faces, and is fitted to no case, but wasn't built blind to any. Growth counted, self-limited or not, at any temperature that the paper tried, unless one foreign solid stayed favoured. The figures are rev-vdW-DF2's. Its new cases are too few for a pass. Of 6 processes that grew the metal, it grew it in 3, but all of those are just old cases with one more dose. In 6 that grew an oxide or a nitride, it grew no metal, but nothing else either. For 7 precursors, its temperatures of decomposition were a mean 219 K from the published ones (42% of the absolute temperature; +162 K with its sign), or 120 K (23%; +40 K) if their carbon can become graphite, against 85 K for guessing their median. Many of the published ones are only upper bounds, and one is disputed. On the old cases, which are no test of the changes, it grew the metal in 19 of the 24 that did (RPBE in 4, and rev-vdW-DF2 in 2 if every adsorbate crowds every other), and wrongly in 3 of the 11 that didn't. It was off by 78 K (16%; +58 K) in 18 lowest reported temperatures of growth, against 47 K for guessing, and by 267 K (50%; +255 K) in 8 of decomposition, or 126 K (24%; +37 K) with graphite, against 86 K. Temperatures outside 50 to 650 °C count as those ends, and without graphite 9 of the 15 precursors didn't decompose below 650 °C. Most of the processes that grew the metal burn the ligands of Ru, Rh or Ir, and none confirms the model's growth from a chloride, or of a silicide or an aluminide. The model also missed our pass mark on published processes for Co, Cu, Ni, Pt, W and four nitrides, with no silicide or aluminide among them. They were listed beforehand, but the model was then changed after runs on closely related cycles, and a few weren't calculated. In rev-vdW-DF2 it grew the metal in 13 of 15 that did (7 if every adsorbate crowds every other, and 4 in RPBE), though two of those were only a Cu precursor's own decomposition. The count stayed at 13 until more of nitrogen's steps were added, which made it 14, but that came after these results had been seen, so the gain is no test. It grew the metal in just 2 of 12 more that had been set aside as poorer tests. It grew a conducting nitride in 2 of 10 that did, and only from 450 °C. Of 28 that gave an oxide, another nitride or nothing, it wrongly grew the conductor in 11 (4 with that crowding), and nothing in 14. With O₂ or O₃ as the only co-reactant, all 12 processes of Co, Cu, Ni and W really gave oxides, but it gave the metal in 7. It was off by a mean 122 K (23% of the absolute temperature; +89 K with its sign) in 11 lowest reported temperatures of growth, most of all on the nitrides, against 79 K for guessing their median. In 11 temperatures of decomposition, many only bounds and none on Cu or Ni, it was off by 264 K (51%; +264 K), or 135 K (26%; +84 K) with graphite, against 66 K. Those figures count as 650 °C the 2 that didn't grow below that, and the 7 that didn't decompose (1 with graphite)."], "members": [{"member": "Mo(110)", "note": "With shared crowding, 473 K. As the precursor lands, a ligand already lets go of much of its hold on the metal, so its binding includes that, and its first barriers aren't those of the whole molecule. Whether a search finds such a form is partly chance, and can make similar precursors' binding differ by over 2 eV. The precursor's carbon has no sink in the model's main runs, so any that stays shuts the face, and limits the growth by assumption. A lack of deposition by the precursor alone, or a window's upper end, is therefore no sign that it's stable. In the other limit, if its carbon can also become graphite with no barrier, which may be too easy, the precursor alone first goes on depositing at 75 °C in rev-vdW-DF2. Only bare C atoms and chains become graphite, so any other fragments can jam the face, and delay that by over 100 K.", "rev-vdW-DF2": 348.0, "r²SCAN+rVV10": 373.0, "optB88-vdW": 448.0, "RPBE": 373.0}, {"member": "Mo(111)", "note": "With shared crowding, 473 K. As the precursor lands, a ligand already lets go of much of its hold on the metal, so its binding includes that, and its first barriers aren't those of the whole molecule. Whether a search finds such a form is partly chance, and can make similar precursors' binding differ by over 2 eV. The precursor's carbon has no sink in the model's main runs, so any that stays shuts the face, and limits the growth by assumption. A lack of deposition by the precursor alone, or a window's upper end, is therefore no sign that it's stable. In the other limit, if its carbon can also become graphite with no barrier, which may be too easy, the precursor alone first goes on depositing at 125 °C in rev-vdW-DF2. Only bare C atoms and chains become graphite, so any other fragments can jam the face, and delay that by over 100 K.", "rev-vdW-DF2": 398.0, "r²SCAN+rVV10": 423.0, "optB88-vdW": 423.0, "RPBE": 448.0}, {"member": "Mo(321)", "note": "In the model all sites are alike, and each fragment and top has the best place that was found, so on this face every site can act as the step's edge, and the terraces have no paths of their own. As the precursor lands, a ligand already lets go of much of its hold on the metal, so its binding includes that, and its first barriers aren't those of the whole molecule. Whether a search finds such a form is partly chance, and can make similar precursors' binding differ by over 2 eV. The precursor's carbon has no sink in the model's main runs, so any that stays shuts the face, and limits the growth by assumption. A lack of deposition by the precursor alone, or a window's upper end, is therefore no sign that it's stable. In the other limit, if its carbon can also become graphite with no barrier, which may be too easy, the precursor alone first goes on depositing at 150 °C in rev-vdW-DF2. Only bare C atoms and chains become graphite, so any other fragments can jam the face, and delay that by over 100 K. Near or below the simulated amounts of C*, DFT's layers rebuild the face or react, so their saturation is unsure, and a real face may go on reacting.", "rev-vdW-DF2": 423.0, "r²SCAN+rVV10": 473.0, "optB88-vdW": 448.0, "RPBE": 498.0}, {"member": "β-Mo₂N(001)", "note": "On a nitride the model has only some of the states through which a real cycle may run, and the metal has to lose its halogens and organic ligands before it joins the film. That can decide the outcome, so a lack of growth may be false. As the precursor lands, a ligand already lets go of much of its hold on the metal, so its binding includes that, and its first barriers aren't those of the whole molecule. Whether a search finds such a form is partly chance, and can make similar precursors' binding differ by over 2 eV. The precursor's carbon has no sink in the model's main runs, so any that stays shuts the face, and limits the growth by assumption. A lack of deposition by the precursor alone, or a window's upper end, is therefore no sign that it's stable. In the other limit, if its carbon can also become graphite with no barrier, which may be too easy, the precursor alone first goes on depositing at 300 °C in rev-vdW-DF2. Only bare C atoms and chains become graphite, so any other fragments can jam the face, and delay that by over 100 K. Near or below the simulated amounts of C*, DFT's layers rebuild the face or react, so their saturation is unsure, and a real face may go on reacting.", "rev-vdW-DF2": 573.0, "r²SCAN+rVV10": 573.0, "optB88-vdW": 573.0, "RPBE": 548.0}], "agreement": {"margin": 25.0, "all methods but RPBE": {"on_each_member's_sign": {"agree": 4, "disagree": 0}, "on_each_pair's_order": {"agree": 3, "disagree": 0, "too_close_to_tell": 3}}, "all methods": {"on_each_member's_sign": {"agree": 4, "disagree": 0}, "on_each_pair's_order": {"agree": 3, "disagree": 0, "too_close_to_tell": 3}}, "r²SCAN+rVV10 against rev-vdW-DF2": {"on_each_member's_sign": {"agree": 4, "disagree": 0}, "on_each_pair's_order": {"agree": 5, "disagree": 0, "too_close_to_tell": 1}, "mean_difference": 25.0, "mean_absolute_difference_as_percent_of_the_mean_size": 5.7, "mean_absolute_difference_in_changes_between_members_as_percent_of_their_mean_size": 21.4}, "optB88-vdW against rev-vdW-DF2": {"on_each_member's_sign": {"agree": 4, "disagree": 0}, "on_each_pair's_order": {"agree": 3, "disagree": 0, "too_close_to_tell": 3}, "mean_difference": 37.5, "mean_absolute_difference_as_percent_of_the_mean_size": 8.6, "mean_absolute_difference_in_changes_between_members_as_percent_of_their_mean_size": 42.9}, "RPBE against rev-vdW-DF2": {"on_each_member's_sign": {"agree": 4, "disagree": 0}, "on_each_pair's_order": {"agree": 5, "disagree": 0, "too_close_to_tell": 1}, "mean_difference": 31.2, "mean_absolute_difference_as_percent_of_the_mean_size": 10.0, "mean_absolute_difference_in_changes_between_members_as_percent_of_their_mean_size": 46.4}}}, {"quantity": "the width of the film's window of self-limited growth up to 400 °C, in K (25 for each temperature in it)", "methods_and_checks": ["Our own mean-field simulations of thermal ALD on one face of the film, every 25 °C from 50 to 650 °C, with rate constants from plane-wave DFT: rev-vdW-DF2's structures and vibrations, and each functional's single points. Doses are 10 Pa of the precursor for 2 s and 100 Pa of each co-reactant for 10 s. optB88-vdW is close kin to rev-vdW-DF2, and RPBE has no dispersion, which can give a molecule a false barrier to landing. The model has only the film's own surface and buries free carbon only where a quantity says so, so it can miss the decomposition that ends a real window. It assumes that by-products never return, so that an uphill cycle can run, that a dose of Si or B limits itself, and that just one layer of a compound film can react in a cycle, and mixes freely. It also assumes that H and a co-reactant's own species don't crowd the precursor's, though in DFT's layers they do. Many windows rest on that, so a note gives rev-vdW-DF2's value with shared crowding where it differs. Each cycle has its own list of steps, whose choice can change a carbon-bearing precursor's growth hundreds of times, and decide whether there is any. A full layer can jam, since a step's products need their whole size in it, which can give a false lack of growth. Growth can be very sensitive to those sizes: making one residue 7% smaller cut one cycle's a hundredfold, and giving fragments that differ only in H their own sizes, in place of one, moved some onsets by over 200 K, in several functionals alike. Growth counts as the film's where it's near its composition, the precursor doesn't go on depositing with its residues, and no one foreign solid stays favoured, with over one atom a nm² of its foreign elements on the face, through all the doses (in unlimited growth, the precursor's) of the last cycle, or of most of the last ones where they swing. One usually is after some dose, so a real film may be impure. Growth doesn't count as self-limited where a longer dose of the precursor, or of a co-reactant with Al or Zn, was found to raise the deposit steeply, to several layers. All four functionals put every checked deposition from a halide, a carbonyl or RuO4 too far uphill, by about half of its enthalpy's mean size, so a lack of growth, or etching, may be false even where they agree. This model missed our pass mark against published processes (70% of each outcome right, and temperatures within 50 K, better than guessing their median and 75% in order). So did an earlier version, whose cases guided its changes. It ran at its own doses, on flat faces, and is fitted to no case, but wasn't built blind to any. Growth counted, self-limited or not, at any temperature that the paper tried, unless one foreign solid stayed favoured. The figures are rev-vdW-DF2's. Its new cases are too few for a pass. Of 6 processes that grew the metal, it grew it in 3, but all of those are just old cases with one more dose. In 6 that grew an oxide or a nitride, it grew no metal, but nothing else either. For 7 precursors, its temperatures of decomposition were a mean 219 K from the published ones (42% of the absolute temperature; +162 K with its sign), or 120 K (23%; +40 K) if their carbon can become graphite, against 85 K for guessing their median. Many of the published ones are only upper bounds, and one is disputed. On the old cases, which are no test of the changes, it grew the metal in 19 of the 24 that did (RPBE in 4, and rev-vdW-DF2 in 2 if every adsorbate crowds every other), and wrongly in 3 of the 11 that didn't. It was off by 78 K (16%; +58 K) in 18 lowest reported temperatures of growth, against 47 K for guessing, and by 267 K (50%; +255 K) in 8 of decomposition, or 126 K (24%; +37 K) with graphite, against 86 K. Temperatures outside 50 to 650 °C count as those ends, and without graphite 9 of the 15 precursors didn't decompose below 650 °C. Most of the processes that grew the metal burn the ligands of Ru, Rh or Ir, and none confirms the model's growth from a chloride, or of a silicide or an aluminide. The model also missed our pass mark on published processes for Co, Cu, Ni, Pt, W and four nitrides, with no silicide or aluminide among them. They were listed beforehand, but the model was then changed after runs on closely related cycles, and a few weren't calculated. In rev-vdW-DF2 it grew the metal in 13 of 15 that did (7 if every adsorbate crowds every other, and 4 in RPBE), though two of those were only a Cu precursor's own decomposition. The count stayed at 13 until more of nitrogen's steps were added, which made it 14, but that came after these results had been seen, so the gain is no test. It grew the metal in just 2 of 12 more that had been set aside as poorer tests. It grew a conducting nitride in 2 of 10 that did, and only from 450 °C. Of 28 that gave an oxide, another nitride or nothing, it wrongly grew the conductor in 11 (4 with that crowding), and nothing in 14. With O₂ or O₃ as the only co-reactant, all 12 processes of Co, Cu, Ni and W really gave oxides, but it gave the metal in 7. It was off by a mean 122 K (23% of the absolute temperature; +89 K with its sign) in 11 lowest reported temperatures of growth, most of all on the nitrides, against 79 K for guessing their median. In 11 temperatures of decomposition, many only bounds and none on Cu or Ni, it was off by 264 K (51%; +264 K), or 135 K (26%; +84 K) with graphite, against 66 K. Those figures count as 650 °C the 2 that didn't grow below that, and the 7 that didn't decompose (1 with graphite)."], "members": [{"member": "Mo(110)", "note": "As the precursor lands, a ligand already lets go of much of its hold on the metal, so its binding includes that, and its first barriers aren't those of the whole molecule. Whether a search finds such a form is partly chance, and can make similar precursors' binding differ by over 2 eV. The precursor's carbon has no sink in the model's main runs, so any that stays shuts the face, and limits the growth by assumption. A lack of deposition by the precursor alone, or a window's upper end, is therefore no sign that it's stable. In the other limit, if its carbon can also become graphite with no barrier, which may be too easy, the precursor alone first goes on depositing at 75 °C in rev-vdW-DF2. Only bare C atoms and chains become graphite, so any other fragments can jam the face, and delay that by over 100 K. Near or below the simulated amounts of NH* and N*, DFT's layers rebuild the face or react, so their saturation is unsure, and a real face may go on reacting.", "rev-vdW-DF2": 0.0, "r²SCAN+rVV10": 0.0, "optB88-vdW": 0.0, "RPBE": 0.0}, {"member": "Mo(111)", "note": "As the precursor lands, a ligand already lets go of much of its hold on the metal, so its binding includes that, and its first barriers aren't those of the whole molecule. Whether a search finds such a form is partly chance, and can make similar precursors' binding differ by over 2 eV. The precursor's carbon has no sink in the model's main runs, so any that stays shuts the face, and limits the growth by assumption. A lack of deposition by the precursor alone, or a window's upper end, is therefore no sign that it's stable. In the other limit, if its carbon can also become graphite with no barrier, which may be too easy, the precursor alone first goes on depositing at 125 °C in rev-vdW-DF2. Only bare C atoms and chains become graphite, so any other fragments can jam the face, and delay that by over 100 K. Near or below the simulated amounts of N*, DFT's layers rebuild the face or react, so their saturation is unsure, and a real face may go on reacting.", "rev-vdW-DF2": 0.0, "r²SCAN+rVV10": 0.0, "optB88-vdW": 0.0, "RPBE": 0.0}, {"member": "Mo(321)", "note": "In the model all sites are alike, and each fragment and top has the best place that was found, so on this face every site can act as the step's edge, and the terraces have no paths of their own. As the precursor lands, a ligand already lets go of much of its hold on the metal, so its binding includes that, and its first barriers aren't those of the whole molecule. Whether a search finds such a form is partly chance, and can make similar precursors' binding differ by over 2 eV. The precursor's carbon has no sink in the model's main runs, so any that stays shuts the face, and limits the growth by assumption. A lack of deposition by the precursor alone, or a window's upper end, is therefore no sign that it's stable. In the other limit, if its carbon can also become graphite with no barrier, which may be too easy, the precursor alone first goes on depositing at 150 °C in rev-vdW-DF2. Only bare C atoms and chains become graphite, so any other fragments can jam the face, and delay that by over 100 K. Near or below the simulated amounts of C* and N*, DFT's layers rebuild the face or react, so their saturation is unsure, and a real face may go on reacting.", "rev-vdW-DF2": 0.0, "r²SCAN+rVV10": 0.0, "optB88-vdW": 0.0, "RPBE": 0.0}, {"member": "β-Mo₂N(001)", "note": "On a nitride the model has only some of the states through which a real cycle may run, and the metal has to lose its halogens and organic ligands before it joins the film. That can decide the outcome, so a lack of growth may be false. In rev-vdW-DF2 a deposit of another composition grows at 575 to 650 °C, which doesn't count as the film. At 575 °C the solids gain 0.99 N for each Mo. As the precursor lands, a ligand already lets go of much of its hold on the metal, so its binding includes that, and its first barriers aren't those of the whole molecule. Whether a search finds such a form is partly chance, and can make similar precursors' binding differ by over 2 eV. The precursor's carbon has no sink in the model's main runs, so any that stays shuts the face, and limits the growth by assumption. A lack of deposition by the precursor alone, or a window's upper end, is therefore no sign that it's stable. In the other limit, if its carbon can also become graphite with no barrier, which may be too easy, the precursor alone first goes on depositing at 300 °C in rev-vdW-DF2. Only bare C atoms and chains become graphite, so any other fragments can jam the face, and delay that by over 100 K. Near or below the simulated amounts of C* and N*, DFT's layers rebuild the face or react, so their saturation is unsure, and a real face may go on reacting.", "rev-vdW-DF2": 0.0, "r²SCAN+rVV10": 0.0, "optB88-vdW": 0.0, "RPBE": 0.0}], "agreement": {"margin": 25.0, "all methods but RPBE": {"on_each_member's_sign": {"agree": 0, "disagree": 0, "too_close_to_tell": 4}, "on_each_pair's_order": {"agree": 0, "disagree": 0, "too_close_to_tell": 6}}, "all methods": {"on_each_member's_sign": {"agree": 0, "disagree": 0, "too_close_to_tell": 4}, "on_each_pair's_order": {"agree": 0, "disagree": 0, "too_close_to_tell": 6}}, "r²SCAN+rVV10 against rev-vdW-DF2": {"on_each_member's_sign": {"agree": 0, "disagree": 0, "too_close_to_tell": 4}, "on_each_pair's_order": {"agree": 0, "disagree": 0, "too_close_to_tell": 6}, "mean_difference": 0.0, "mean_absolute_difference_as_percent_of_the_mean_size": null, "mean_absolute_difference_in_changes_between_members_as_percent_of_their_mean_size": null}, "optB88-vdW against rev-vdW-DF2": {"on_each_member's_sign": {"agree": 0, "disagree": 0, "too_close_to_tell": 4}, "on_each_pair's_order": {"agree": 0, "disagree": 0, "too_close_to_tell": 6}, "mean_difference": 0.0, "mean_absolute_difference_as_percent_of_the_mean_size": null, "mean_absolute_difference_in_changes_between_members_as_percent_of_their_mean_size": null}, "RPBE against rev-vdW-DF2": {"on_each_member's_sign": {"agree": 0, "disagree": 0, "too_close_to_tell": 4}, "on_each_pair's_order": {"agree": 0, "disagree": 0, "too_close_to_tell": 6}, "mean_difference": 0.0, "mean_absolute_difference_as_percent_of_the_mean_size": null, "mean_absolute_difference_in_changes_between_members_as_percent_of_their_mean_size": null}}}]}